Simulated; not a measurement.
{"formula": "Tl6PoO6", "space_group": "R-3", "property": "Bader charges", "method": {"name": "r²SCAN, with Bader's analysis of the density", "program": "our DFT code", "known_error": "In our tests on over 100 crystals, our DFT code's and VASP's mean charges of an element differed by 0.01 e in the median, and by about 0.3 e at most, in perchlorates, where our DFT code's match a calculation with all the electrons."}, "notes": ["A Bader charge is not an oxidation state: in a salt it's usually smaller, and in an alloy it also counts how the atoms share the space.", "Our own script averages the atoms' charges, and gives any maximum of the density on a bond between two like atoms of a non-metal or metalloid to those atoms.", "The values leave out spin–orbit coupling.", "The remaining notes are on the crystal's structure and ground state.", "Nearly all the compounds of Po from which the hull is built are copies of like elements' compounds, so a missing competing phase is likelier than usual."], "caution": "The crystal's structure or ground state is in some doubt; see the notes after the results.", "values": {"mean_charges_e": {"Tl": 0.67, "Po": 2.91, "O": -1.16}, "mean_basin_volumes_Å3": {"Tl": 27.8, "Po": 12.0, "O": 13.9}}, "structure": {"cell": {"a": 9.77, "c": 9.515}, "sites": [["Tl", "18f", 0.053, 0.2368, 0.6685], ["Po", "3a", 0, 0, 0], ["O", "18f", -0.0039, 0.8241, 0.8763]], "relaxed_in": "r²SCAN", "starting_structure": "a guess, made by putting other elements into another crystal's structure, with its cell estimated from like compounds, by learned potentials and a fit to DFT's volumes"}, "ground_state": {"method": "r²SCAN", "program": "our DFT code", "energy_above_hull_meV_per_atom": 34, "magnetic_order": "none"}, "notes_on_the_results": {"notes": ["The remaining notes are on the crystal's structure and ground state.", "Spin–orbit coupling narrows the gap in r²SCAN little, if at all. In our tests on such compounds of Pb, Bi or Po, that gap was typically 20 to 30% narrower than HSE06's, which may itself be too wide."]}, "run_times": {"this_property": ["Our DFT code, r²SCAN single point with Bader charges (13 atoms, 160 k-points): 29 s on 4 vCPUs (Intel Xeon)."]}}